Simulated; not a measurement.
{"step": "HN(CH3)2* → N(CH3)2* + H*", "face": "hexagonal MoSi₂(10-11)", "method": "r²SCAN+rVV10 single points in two plane-wave PAW programs, our DFT code and VASP 6.6.1 (at 600 eV, mostly on its GW or hard potentials, with real-space projectors and from a rough start in RPBE), on a saddle and the minima on its two sides, as rev-vdW-DF2 made them from a learned potential's path. They share the slab of 60 atoms, the k-mesh and the smearing. Both values are without spin, so that they can be compared. rev-vdW-DF2 found no moment at the saddle, though r²SCAN may have a lower, magnetic state. The minima needn't be the lowest states of the reactants and products, and a star marks what is adsorbed. This tests the programs, and says nothing of the functional's own error.", "bonded": {"before": "N to 1 Si", "top": "N to 1 Si; H to 1 Si", "after": "N to 1 Si; H to 1 Si"}, "top_above_the_minimum_before_it_eV": {"our DFT code": 0.493, "VASP": 0.488, "difference": "0.005 eV, 1.0% of their mean size"}, "top_above_the_minimum_after_it_eV": {"our DFT code": 0.72, "VASP": 0.72, "difference": "0.000 eV, 0.0% of their mean size"}, "run_times": ["r²SCAN+rVV10 single point on a slab in our DFT code, with a search for lower electronic states, 3 runs (70 atoms): 68 to 137 s each on 16 vCPUs (AMD EPYC, Intel Xeon)."]}